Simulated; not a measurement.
{"property": "segregation of a dopant, solute or vacancy to a planar fault", "host": "Cu", "host_structure": "fcc", "fault": "top of the slip by 1/2[1 -1 0] on (1 1 0)", "guest": "Ga on a site of Cu", "series": ["Guests on sites of Cu at the top of the slip by 1/2[1 -1 0] on (1 1 0) in fcc Cu"], "definition": "A segregation energy is that of the cell with the guest at a site, less that with it at the reference, 10.8 Å from the fault's middle. A negative one means that the fault binds the guest. The crystal has slipped by 0.50 of the vector, where its energy is highest, so a negative one lowers the barrier to slip.", "method": "r²SCAN, with plane waves and PAW, in a fixed periodic cell of 136 sites, in which the faults lie 22 Å apart and the guest 8.8 Å from its images. The learned potential PET-MAD, which knows no charge, relaxed 15 starts, with the guest or its neighbours pushed off each site. r²SCAN relaxed every atom, from each ideal site, keeping each start's symmetry, with each atomic plane's centre held sideways. The plane waves faded out smoothly about a cutoff of 450 eV, with Gaussian smearing of 0.2 eV, and energies are taken to zero width. It was relaxed on 4×4×1 k-points, and its energy is on 7×7×2. The DFT code's search for lower electronic states ran on each final structure, on the coarser mesh, and included magnetic ones. PBEsol and RPBE repeated the main sites as single points on r²SCAN's structures, at 360 and 360 eV. The structures were scaled by 0.997 for PBEsol and 1.027 for RPBE, which brings the pure host to that functional's own volume. There is no spin–orbit coupling, and no vibration or temperature. Neighbours are listed out to 3.08 Å, or to 1.22 times the nearest one's distance if that is more.", "known_errors": "These segregation energies haven't been checked against measurements. Wider or longer cells, or denser k-meshes, moved the energies of ten substitutional solutes in nonmagnetic elemental metals by 0.005 eV (5%) on average, and at most by 0.02. Larger cells weren't tried in compounds. A search with three times the starts and no symmetry changed one of 13 cases drawn at random, none of them an interstitial, by over 0.01 eV. That was Ni in TiN, by 0.06, which can leave its site in several directions. A metal's expansion is an estimate, corrected by the finer mesh's stress and a guessed stiffness, and can differ by 0.05 Å from its relaxed structure's.", "segregation_energy_on_the_site_nearest_the_fault's_middle_eV": {"r2SCAN": -0.097, "PBEsol": -0.12, "RPBE": -0.102}, "agreement": "The methods agree on the sign. They span 0.023, or 22% of their mean size.", "sites": [{"height_ang": -0.75, "segregation_energy_eV": {"r2SCAN": -0.097, "PBEsol": -0.12, "RPBE": -0.102}, "r2SCAN": {"without_the_guest": {"neighbours_ang": "2 Cu at 2.328, 1 Cu at 2.465, 4 Cu at 2.476, 2 Cu at 2.528, 2 Cu at 2.932", "bader_charge_e": -0.02}, "neighbours_ang": "2 Cu at 2.346, 4 Cu at 2.489, 1 Cu at 2.495, 2 Cu at 2.569, 2 Cu at 2.952", "move_off_the_site_ang": 0.0, "bader_charge_e": 0.26, "segregation_on_the_coarser_mesh_eV": -0.101}}, {"height_ang": -1.9, "segregation_energy_eV": {"r2SCAN": -0.073, "PBEsol": -0.079, "RPBE": -0.062}, "r2SCAN": {"without_the_guest": {"neighbours_ang": "4 Cu at 2.476, 2 Cu at 2.528, 4 Cu at 2.551, 1 Cu at 2.557, 2 Cu at 2.932", "bader_charge_e": 0.01}, "neighbours_ang": "4 Cu at 2.492, 2 Cu at 2.545, 4 Cu at 2.576, 1 Cu at 2.592, 2 Cu at 2.941", "move_off_the_site_ang": 0.01, "bader_charge_e": 0.29, "segregation_on_the_coarser_mesh_eV": -0.081}}, {"height_ang": -3.21, "segregation_energy_eV": {"r2SCAN": -0.024}, "r2SCAN": {"without_the_guest": {"neighbours_ang": "1 Cu at 2.465, 1 Cu at 2.514, 4 Cu at 2.520, 2 Cu at 2.528, 4 Cu at 2.551", "bader_charge_e": 0.0}, "neighbours_ang": "1 Cu at 2.489, 5 Cu at 2.541, 2 Cu at 2.548, 4 Cu at 2.570", "move_off_the_site_ang": 0.01, "bader_charge_e": 0.28, "segregation_on_the_coarser_mesh_eV": -0.032}}, {"height_ang": -9.52, "segregation_energy_eV": {"r2SCAN": -0.007}, "r2SCAN": {"without_the_guest": {"neighbours_ang": "12 Cu at 2.529", "bader_charge_e": 0.0}, "neighbours_ang": "10 Cu at 2.547, 2 Cu at 2.553", "move_off_the_site_ang": 0.0, "bader_charge_e": 0.27, "segregation_on_the_coarser_mesh_eV": -0.011}}, {"height_ang": 10.78, "role": "the reference", "stands_at_eV": 0.0, "r2SCAN": {"without_the_guest": {"neighbours_ang": "12 Cu at 2.529", "bader_charge_e": 0.0}, "neighbours_ang": "12 Cu at 2.548", "move_off_the_site_ang": 0.0, "bader_charge_e": 0.27}}], "relaxation_volume_at_the_reference_from_the_cell's_pressure_r2SCAN_ang3": 2.8, "clean_fault_r2SCAN": {"energy_mJ_per_m2": 772, "expansion_along_the_normal_ang": 0.07, "volume_for_each_site_ang3": 11.47}, "perfect_crystal_r2SCAN": {"space_group": "Fm-3m (225)", "unstrained_cell_to_which_the_indices_refer": {"a_ang": 3.576, "b_ang": 3.576, "c_ang": 3.576, "alpha": 90.0, "beta": 90.0, "gamma": 90.0}, "bulk_modulus_at_fixed_shape_and_sites_GPa": 162}, "structures_r2SCAN": {"about": "The atoms are those nearest the guest, in Å from it, with z along the fault's normal.", "cell_ang": [[5.057, -7.151, 0.0], [5.057, 7.151, 0.0], [0.0, -1.788, 21.56]], "at_a_height_of_-0.75_ang": ["Ga 0.000 0.000 0.000", "Cu 0.000 -1.797 1.509", "Cu 0.000 1.797 1.510", "Cu 1.275 1.791 -1.165", "Cu -1.275 1.791 -1.165", "Cu -1.275 -1.794 -1.165", "Cu 1.275 -1.794 -1.165", "Cu 0.000 -0.002 -2.495", "Cu 2.569 -0.001 -0.001", "Cu -2.569 -0.001 -0.001", "Cu 1.269 -0.001 2.665", "Cu -1.269 -0.001 2.665", "Cu 2.535 1.791 1.497", "Cu -2.535 1.791 1.497", "Cu -2.534 -1.794 1.498", "Cu 2.534 -1.794 1.498", "Cu 2.534 -0.001 -2.474", "Cu -2.534 -0.001 -2.474", "Cu 0.000 3.575 -0.003", "Cu 0.000 -3.578 0.001", "Cu 1.265 1.789 -3.721", "Cu -1.265 1.789 -3.721", "Cu -1.266 -1.791 -3.721", "Cu 1.266 -1.791 -3.721", "Cu 0.000 3.569 -2.476", "Cu 0.000 -3.572 -2.473", "Cu 0.000 1.790 3.971", "Cu 0.000 -1.791 3.972", "Cu 3.798 1.795 -1.165", "Cu -3.798 1.795 -1.165"], "at_the_reference": ["Ga 0.000 0.000 0.000", "Cu 2.547 0.000 0.000", "Cu -2.547 0.000 0.000", "Cu 1.273 -1.800 1.276", "Cu 1.273 -1.801 -1.277", "Cu 1.273 1.801 1.277", "Cu 1.273 1.800 -1.276", "Cu -1.273 -1.800 1.276", "Cu -1.273 -1.801 -1.277", "Cu -1.273 1.801 1.277", "Cu -1.273 1.800 -1.276", "Cu 0.000 0.000 -2.551", "Cu 0.000 0.000 2.551", "Cu 0.000 3.580 -0.001", "Cu 0.000 -3.580 0.001", "Cu 2.534 0.001 -2.540", "Cu 2.534 -0.001 2.540", "Cu -2.534 0.001 -2.540", "Cu -2.534 -0.001 2.540", "Cu -2.528 -3.576 0.000", "Cu -2.528 3.576 0.000", "Cu 3.795 -1.791 1.267", "Cu 3.795 1.791 -1.267", "Cu -3.795 -1.791 1.267", "Cu -3.795 1.791 -1.267", "Cu 0.000 -3.576 2.538", "Cu 0.000 3.576 -2.538", "Cu 0.000 3.577 2.536", "Cu 0.000 -3.577 -2.536", "Cu 1.264 -1.789 3.805"]}, "run_times": ["r²SCAN relaxation of the perfect crystal, in the DFT code (1 atoms): 12 s on 8 vCPUs (AMD EPYC).", "r²SCAN single points of the perfect crystal, in the DFT code (17 atoms): 338 s on 8 vCPUs (AMD EPYC).", "r²SCAN relaxations and single points along a slip, in the DFT code (17 atoms): 1,095 s on 16 vCPUs (AMD EPYC).", "a search of a guest's sites and forms on the learned potential PET-MAD (136 atoms): 61 s on 16 vCPUs (AMD EPYC).", "r²SCAN runs of the wide cell without a guest, in the DFT code, 2 runs (136 atoms): 306 to 1,100 s each on 16 vCPUs (Intel Xeon).", "r²SCAN relaxation and single point of a guest at one site, in the DFT code, 5 runs (136 atoms): 1,039 to 3,525 s each on 16 vCPUs (AMD EPYC, AMD EPYC 9755, AMD EPYC 9R45, Intel Xeon).", "PBEsol search for the perfect crystal's volume, in the DFT code (1 atoms): 4 s on 8 vCPUs (AMD EPYC).", "PBEsol single points on r²SCAN's structures, in the DFT code, 3 runs (136 atoms): 423 to 1,500 s each on 16 vCPUs (AMD EPYC, AMD EPYC 9755, Intel Xeon).", "RPBE search for the perfect crystal's volume, in the DFT code (1 atoms): 6 s on 8 vCPUs (AMD EPYC).", "RPBE single points on r²SCAN's structures, in the DFT code, 3 runs (136 atoms): 686 to 1,255 s each on 16 vCPUs (AMD EPYC, AMD EPYC 9755)."]}